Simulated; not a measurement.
{"material": "R-3m Bi₂GeTe₄(0001) on R-3m Bi₂Se₃(0001)", "family": "junctions of semiconductors and insulators", "design": {"substrate": "Bi2Se3", "film": "Bi2GeTe4", "fit": 1}, "method": "One abrupt interface between two stoichiometric slabs in vacuum, at 0 K, with the film strained to the substrate. Indices are on the axes of each space group's standard setting. Each crystal was relaxed beforehand in r²SCAN+rVV10 in VASP. The learned potential PET-MAD ranked its faces and endings, and with D3 chose the arrangement, and but for magnetic metals and some other magnets set the film's thinning and inner displacements and each slab's far face, which DFT holds as they are. r²SCAN+rVV10 in our DFT code (PAW, 480 eV, dipole correction) relaxed up to 6 Å on each side of the interface, and the same atoms of each slab alone, for up to three pairs of endings. The values are those of the pair with the highest work of separation less the cost of its two cuts, which is the potential's less what the bare slabs gain in DFT. Band edges are those of the unstrained bulk crystals in HSE06, plus any spin–orbit shift, lined up by the atoms' potentials in each slab's middle, and followed to the interface along any field there. The spin–orbit shifts of Bi₂Se₃ and Bi₂GeTe₄ are HSE06's own, on that build. They're how far the whole zone's edges move, against the mean potential, when the coupling is turned on.", "check_against_measurements": {"summary": "The valence offsets were compared with published measurements on 103 pairs, whatever face was measured, and the conduction offsets on 40, many of them derived from measured gaps. They were 0.91 and 0.93 eV off (root mean square). Half of the valence offsets were within 0.38 eV, but 19 missed by over 1 eV, and the worst by 3.9 eV. Sorted afterwards, those with a face that is said to be made neutral by a partly filled plane, or with a warning of a field, did no better than predicting no change, and those with a gap of over 6 eV were about 1.2 eV off. The work and the dipole are unchecked. About a fifth of the library was added after this comparison: most of its magnets, ordered alloys and semimetals, every crystal of over 24 atoms, and those with Pr, Nd or a noble gas.", "properties": {"valence offset": {"bar": "missed, with a mean error in a change of 0.92 eV, against a bar of 0.35 and 1.76 for predicting no change", "least_change_taken_as_resolved": "0.95 eV"}, "conduction offset": {"bar": "missed, with a mean error in a change of 0.70 eV, against a bar of 0.35 and 1.42 for predicting no change", "least_change_taken_as_resolved": "0.95 eV"}}}, "known_limit": "Our DFT code often warns that a k-mesh, which is shifted off Γ, lacks the crystal's symmetry. For 107 bulk crystals with that warning, the HSE06 gaps were within 0.1 eV of VASP's. Its effect on the slabs is untested.", "warnings": ["Nothing tests how far the two crystals would react in time, or whether this interface could be grown. Other faces, endings or oxygen contents can give very different values."], "caution": "Some of these results are doubtful; see the notes after them.", "substrate": {"formula": "Bi2Se3", "space_group": "R-3m", "lattice_lengths_A": [4.148, 4.148, 29.205], "face": "(0001)", "cells_in_the_ending": 1, "outer_planes_before_relaxing": "Se, Bi at 1.6 Å", "on_the_relaxed_bare_face": "each element's outermost atom lies at a depth of 0.0 Å for Se and 1.5 Å for Bi", "hse06_gap_eV": null, "r2scan_rvv10_gap_without_spin_orbit_coupling_eV": 0.57, "spin_orbit_coupling_included": true, "bare_ionisation_energy_eV": null, "bare_electron_affinity_eV": null}, "film": {"formula": "Bi2GeTe4", "space_group": "R-3m", "lattice_lengths_A": [4.333, 4.333, 42.277], "face": "(0001)", "cells_in_the_ending": 1, "outer_planes_before_relaxing": "Te, Bi at 1.7 Å", "on_the_relaxed_bare_face": "each element's outermost atom lies at a depth of 0.0 Å for Te, 1.8 Å for Bi and 5.7 Å for Ge", "note": "The lattice lengths are the unstrained crystal's, and the bare levels the strained film's.", "hse06_gap_eV": 0.11, "r2scan_rvv10_gap_without_spin_orbit_coupling_eV": 0.88, "spin_orbit_coupling_included": true, "bare_ionisation_energy_eV": 4.93, "bare_electron_affinity_eV": 4.82}, "fit": "1 cell of Bi₂GeTe₄(0001) on 1 of Bi₂Se₃(0001), with [11-20] along [1-210], in 14.9 Å² and 29 atoms; the film is strained by −4.3% and −4.3% in the plane and +4.7% along its normal", "values": {"valence_offset_eV": null, "conduction_offset_eV": null, "work_of_separation_J_per_m2": 0.31, "shortest_distance_across_A": 3.76, "interface_dipole_eV": null, "alignment": null}, "standard_errors": {"valence_offset_eV": null, "conduction_offset_eV": null, "interface_dipole_eV": null}, "definitions": {"valence_offset_eV": "The film's valence edge less the substrate's.", "conduction_offset_eV": "The film's conduction edge less the substrate's.", "work_of_separation_J_per_m2": "The energy to part the interface into two relaxed slabs, with the film still strained.", "shortest_distance_across_A": "The shortest distance between an atom of the substrate and one of the film.", "interface_dipole_eV": "How far joining raises the film's levels against the substrate's, from where a common vacuum level puts them.", "standard_errors": "Rough allowances for tied endings, a field in a slab, charge in r²SCAN's bands or a semimetal's gap on the k-mesh. They aren't statistical, and leave out the method's own error."}, "search": ["the learned potential PET-MAD, with D3's dispersion, relaxed 32 placings, and has a work of separation of 0.34 J/m² for this one", "Bi₂Se₃ ends, before relaxing and in one cell of its face, in Se, Bi at 1.6 Å", "Bi₂GeTe₄ ends, before relaxing and in one cell of its face, in Te, Bi at 1.7 Å"], "other_endings": [], "bonding": "shortest distance across 3.76 Å (Te–Se, the film's atom first); contacts within 1.17 times their covalent radii and 0.7 Å of both atoms' shortest: none", "structure": {"cell_A": [[4.148, 0.0, 0.0], [-2.074, 3.592, 0.0], [0.0, 0.0, 69.12]], "symbols": "Se Bi Se Bi Se Se Bi Se Bi Se Se Bi Se Bi Se Te Bi Te Ge Te Bi Te Te Bi Te Ge Te Bi Te", "substrate_atoms": 15, "positions_from_the_learned_potential_A": [[0.01, 0.01, 6.81], [2.08, 1.2, 8.35], [0.01, 2.4, 10.28], [-0.0, 0.0, 12.2], [2.07, 1.2, 13.76], [-0.0, 2.39, 16.51], [-0.0, 0.0, 18.07], [2.07, 1.2, 20.0], [-0.0, 2.39, 21.94], [0.0, 0.0, 23.5], [2.07, 1.2, 26.24], [-0.0, 2.39, 27.8], [2.07, 3.59, 29.75], [2.06, 1.19, 31.65], [-0.01, 2.39, 33.2], [2.09, 1.19, 62.31], [-2.05, 3.59, 60.48], [0.02, 2.39, 58.29], [2.09, 1.19, 56.59], [-2.06, 3.59, 54.88], [0.02, 2.39, 52.7], [2.09, 1.19, 50.86], [-2.06, 3.59, 47.56], [0.02, 2.39, 45.73], [2.09, 1.19, 43.54], [-2.06, 3.58, 41.83], [0.02, 2.39, 40.14], [2.09, 1.19, 37.93], [-2.05, 3.59, 36.11]], "relaxed_positions_A": [[0.01, 0.01, 6.81], [2.08, 1.2, 8.35], [0.01, 2.4, 10.28], [0.0, 0.0, 12.2], [2.07, 1.2, 13.76], [0.0, 2.39, 16.51], [0.0, 0.0, 18.07], [2.07, 1.2, 20.0], [0.0, 2.39, 21.94], [0.0, 0.0, 23.5], [2.07, 1.2, 26.24], [0.0, 2.39, 27.8], [2.07, 3.59, 29.73], [2.07, 1.2, 31.66], [-0.0, 2.39, 33.21], [2.09, 1.2, 62.32], [-2.05, 3.59, 60.49], [0.02, 2.39, 58.3], [2.09, 1.19, 56.6], [-2.06, 3.59, 54.89], [0.01, 2.39, 52.7], [2.09, 1.19, 50.87], [-2.06, 3.59, 47.57], [0.01, 2.39, 45.73], [2.09, 1.19, 43.55], [-2.06, 3.59, 41.84], [0.02, 2.39, 40.14], [2.09, 1.19, 37.95], [-2.06, 3.59, 36.13]], "largest_force_eV_per_A": 0.027}, "notes_on_the_results": {"warnings": ["Over the whole zone, and with spin–orbit coupling, HSE06 leaves Bi₂Se₃ next to no gap, so it has no band edges to line up.", "Spin–orbit coupling may close or invert Bi₂GeTe₄'s gap, so its edges may be out by a few tenths of an eV.", "The comparison with measurements had no search of the whole zone, and took every spin–orbit shift from r²SCAN, so it doesn't test how the edges of Bi₂GeTe₄ are found here."], "why_null": "Values of valence_offset_eV, conduction_offset_eV, interface_dipole_eV, alignment, hse06_gap_eV, bare_ionisation_energy_eV and bare_electron_affinity_eV that aren't known to be sound are left out."}, "run_times": ["structure search with the learned potential PET-MAD and D3 (29 atoms): 81 s on 16 vCPUs (AMD EPYC).", "r²SCAN+rVV10 potentials and edges of a bulk crystal in our DFT code, 2 runs (5 to 7 atoms): 7 to 10 s each on 16 vCPUs (AMD EPYC, Intel Xeon).", "HSE06 band edges of a bulk crystal in our DFT code, 2 runs (5 to 7 atoms): 9 to 14 s each on 16 vCPUs (AMD EPYC).", "r²SCAN+rVV10 relaxation of a slab in our DFT code, 3 runs (14 to 29 atoms): 29 to 95 s each on 16 vCPUs (AMD EPYC, Intel Xeon).", "r²SCAN+rVV10 single point of a slab in our DFT code, 3 runs (14 to 29 atoms): 9 to 42 s each on 16 vCPUs (AMD EPYC).", "HSE06 band edges of Bi₂Se₃, at listed points and over the zone, in our DFT code (5 atoms): 15 s on 16 vCPUs (AMD EPYC).", "HSE06 band edges of Bi₂Se₃ over the zone, without and with spin–orbit coupling, each started from r²SCAN, in our DFT code (5 atoms): 351 s on 16 vCPUs (Intel Xeon).", "HSE06 band edges of Bi₂GeTe₄, at listed points and over the zone, in our DFT code (7 atoms): 21 s on 16 vCPUs (Intel Xeon).", "HSE06 band edges of Bi₂GeTe₄ over the zone, without and with spin–orbit coupling, each started from r²SCAN, in our DFT code (7 atoms): 93 s on 16 vCPUs (Intel Xeon)."]}